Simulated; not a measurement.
{"material": "Im-3m Nb(110) on Cm InGa₃N₄(010) [wurtzite (11-20)]", "family": "metals on semiconductors and insulators", "design": {"substrate": "InGa3N4", "film": "Nb", "fit": 1}, "method": "One abrupt interface between two stoichiometric slabs in vacuum, at 0 K, with the film strained to the substrate. Indices are on the axes of each space group's standard setting. Each crystal was relaxed beforehand in r²SCAN+rVV10 in VASP. The learned potential PET-MAD ranked its faces and endings, and with D3 chose the arrangement, and but for magnetic metals and some other magnets set the film's thinning and inner displacements and each slab's far face, which DFT holds as they are. r²SCAN+rVV10 in our DFT code (PAW, 480 eV, dipole correction) relaxed up to 6 Å on each side of the interface, and the same atoms of each slab alone, for up to three pairs of endings. The values are those of the pair with the highest work of separation less the cost of its two cuts, which is the potential's less what the bare slabs gain in DFT. Band edges are those of the unstrained bulk crystals in HSE06, plus any spin–orbit shift from r²SCAN in VASP, lined up by the atoms' potentials in each slab's middle, and followed to the interface along any field there.", "check_against_measurements": {"summary": "The barriers were compared with published measurements on 249 pairs, whatever face was measured and with a pair's two barriers related by its measured gap, and were 0.45 eV off for electrons and 0.53 for holes (root mean square), with the largest misses on wide gaps. Their differences between two substrates under one metal beat predicting none, though for electrons only narrowly without the gaps of over 5 eV, but those between two metals on one substrate didn't: they were 0.44 eV off against 0.38, though 70% of those measured at 0.2 eV or more had the right sign. The works were compared with those of 62 pairs, mostly from liquid drops on ceramics or glass and then raised by 28% (the median by which the solid metals' calculated surface energies exceed their liquids' measured surface tensions), and were 0.76 J/m² too high on average, most of all on nitrides, SiC and diamond, and their differences were worse than predicting none (1.04 against 0.54 J/m²). The dipole is unchecked. Where two metals' barriers were calculated to differ by 0.65 eV or more, the measured difference was typically a third of that, so a ranking of metals is the calculation's, and may not hold in real contacts. The 25 electron barriers that were calculated at 0.6 eV or less, with 1.5 eV or more for holes, were 0.5 eV too low on average. About a fifth of the library was added after this comparison: most of its magnets, ordered alloys and semimetals, every crystal of over 24 atoms, and those with Pr, Nd or a noble gas. Eleven electron barriers with those metals, seven of them Cr's, were then 0.77 eV off, or 0.43 without Cr on BN, which was 2.2 eV too low. Three more were stopped unfinished.", "properties": {"electron barrier": {"bar": "missed, with an error in a change of substrate of 0.63 eV, against a bar of 0.40 and 1.31 for predicting no change", "least_change_taken_as_resolved": "0.65 eV"}, "hole barrier": {"bar": "missed, with an error in a change of substrate of 0.80 eV, against a bar of 0.40 and 1.71 for predicting no change", "least_change_taken_as_resolved": "0.8 eV"}}, "failed": {"a barrier's change between two metals on one substrate": "an error of 0.44 eV, against a bar of 0.40 and 0.38 for predicting no change", "work of separation": "an error in a change of 1.04 J/m², against a bar of 0.45 and 0.54 for predicting no change"}}, "warnings": ["InGa₃N₄ is a small ordered cell, which stands for a crystal whose mixed atoms are usually disordered. Its gap and band edges may differ from a random one's by a few tenths of an eV.", "Nothing tests whether the two crystals would react, or whether this interface could be grown. Other faces, endings or oxygen contents can give very different values."], "caution": "Some of these results are doubtful; see the notes after them.", "substrate": {"formula": "InGa3N4", "space_group": "Cm", "lattice_lengths_A": [12.058, 3.263, 5.677], "face": "(010)", "cells_in_the_ending": 1, "outer_planes_before_relaxing": "InGa₃N₄, InGa₃N₄ at 1.6 Å", "hse06_gap_eV": 2.19, "r2scan_rvv10_gap_without_spin_orbit_coupling_eV": 1.36, "spin_orbit_coupling_included": true, "bare_ionisation_energy_eV": 6.17, "bare_electron_affinity_eV": 3.99}, "film": {"formula": "Nb", "space_group": "Im-3m", "lattice_lengths_A": [3.294, 3.294, 3.294], "face": "(110)", "cells_in_the_ending": 1, "outer_planes_before_relaxing": "Nb, Nb at 2.3 Å", "note": "The lattice lengths are the unstrained crystal's, and the bare levels the strained film's.", "bare_work_function_eV": 4.68}, "fit": "8 cells of Nb(110) on 1 of InGa₃N₄(010), with [1-1-1] along [001], in 60.5 Å² and 152 atoms; the film is strained by +3.6% and −4.8% in the plane and +1.7% along its normal", "values": {"electron_barrier_eV": 0.0, "hole_barrier_eV": 2.18, "work_of_separation_J_per_m2": 3.61, "shortest_distance_across_A": 2.01, "interface_dipole_eV": 0.69}, "standard_errors": {"electron_barrier_eV": 0.2, "hole_barrier_eV": 0.2, "interface_dipole_eV": 0.2}, "definitions": {"electron_barrier_eV": "The substrate's conduction edge less the Fermi level.", "hole_barrier_eV": "The Fermi level less the substrate's valence edge.", "work_of_separation_J_per_m2": "The energy to part the interface into two relaxed slabs, with the film still strained.", "shortest_distance_across_A": "The shortest distance between an atom of the substrate and one of the film.", "interface_dipole_eV": "How far joining raises the film's levels against the substrate's, from where a common vacuum level puts them.", "standard_errors": "Rough allowances for tied endings, a field in a slab, charge in r²SCAN's bands or a semimetal's gap on the k-mesh. They aren't statistical, and leave out the method's own error."}, "search": ["the learned potential PET-MAD, with D3's dispersion, relaxed 32 placings, and has a work of separation of 3.56 J/m² for this one", "InGa₃N₄ ends, before relaxing and in one cell of its face, in InGa₃N₄, InGa₃N₄ at 1.6 Å", "InGa₃N₄'s indices are on its ordered cell's axes, and its (010) is the (11-20) face of its parent wurtzite"], "other_endings": [], "bonding": "shortest distance across 2.01 Å (Nb–N, the film's atom first); contacts within 1.17 times their covalent radii and 0.7 Å of both atoms' shortest: Nb–N 23.1 per nm² at 2.01–2.57 Å, Nb–Ga 13.2 per nm² at 2.53–3.01 Å", "structure": {"cell_A": [[5.677, 0.0, 0.0], [0.051, 10.665, 0.0], [0.0, 0.0, 46.08]], "symbols": "In Ga Ga Ga N N N N In Ga Ga Ga N N N N In Ga Ga Ga N N N N In Ga Ga Ga N N N N In Ga Ga Ga N N N N In Ga Ga Ga N N N N In Ga Ga Ga N N N N In Ga Ga Ga N N N N In Ga Ga Ga N N N N In Ga Ga Ga N N N N In Ga Ga Ga N N N N In Ga Ga Ga N N N N In Ga Ga Ga N N N N In Ga Ga Ga N N N N Nb Nb Nb Nb Nb Nb Nb Nb Nb Nb Nb Nb Nb Nb Nb Nb Nb Nb Nb Nb Nb Nb Nb Nb Nb Nb Nb Nb Nb Nb Nb Nb Nb Nb Nb Nb Nb Nb Nb Nb", "substrate_atoms": 112, "positions_from_the_learned_potential_A": [[2.76, 5.26, 6.8], [1.18, 2.55, 7.1], [2.64, 10.59, 7.07], [1.16, 7.87, 7.16], [2.9, 3.23, 6.86], [0.99, 0.77, 6.65], [2.8, 8.75, 6.99], [0.87, 6.09, 6.81], [5.63, 0.02, 8.32], [3.83, 8.04, 8.46], [5.7, 5.36, 8.39], [3.82, 2.66, 8.44], [5.69, 8.57, 8.52], [3.92, 6.1, 8.35], [0.02, 3.35, 8.45], [3.65, 0.7, 8.47], [2.88, 5.35, 10.05], [0.97, 2.7, 10.12], [2.79, 0.01, 10.11], [0.98, 7.96, 10.13], [2.87, 3.22, 10.1], [1.02, 0.77, 10.03], [2.85, 8.67, 10.11], [0.86, 6.0, 10.07], [0.0, 0.0, 11.71], [3.82, 8.04, 11.71], [5.67, 5.35, 11.71], [3.78, 2.62, 11.71], [0.04, 8.54, 11.71], [3.91, 6.12, 11.71], [5.66, 3.35, 11.71], [3.67, 0.67, 11.71], [2.87, 5.33, 13.35], [0.95, 2.71, 13.35], [2.81, 0.02, 13.35], [0.97, 7.96, 13.35], [2.86, 3.21, 13.35], [1.05, 0.78, 13.35], [2.85, 8.68, 13.35], [0.86, 6.0, 13.35], [0.0, 0.0, 14.98], [3.82, 8.04, 14.98], [5.67, 5.35, 14.98], [3.78, 2.62, 14.98], [0.04, 8.54, 14.98], [3.91, 6.12, 14.98], [5.66, 3.35, 14.98], [3.67, 0.67, 14.98], [2.87, 5.33, 16.61], [0.95, 2.71, 16.61], [2.81, 0.02, 16.61], [0.97, 7.96, 16.61], [2.86, 3.21, 16.61], [1.05, 0.78, 16.61], [2.85, 8.68, 16.61], [0.86, 6.0, 16.61], [0.0, 0.0, 18.24], [3.82, 8.04, 18.24], [5.67, 5.35, 18.24], [3.78, 2.62, 18.24], [0.04, 8.54, 18.24], [3.91, 6.12, 18.24], [5.66, 3.35, 18.24], [3.67, 0.67, 18.24], [2.87, 5.33, 19.87], [0.95, 2.71, 19.87], [2.81, 0.02, 19.87], [0.97, 7.96, 19.87], [2.86, 3.21, 19.87], [1.05, 0.78, 19.87], [2.85, 8.68, 19.87], [0.86, 6.0, 19.87], [0.0, 0.0, 21.5], [3.82, 8.04, 21.5], [5.67, 5.35, 21.5], [3.78, 2.62, 21.5], [0.04, 8.54, 21.5], [3.91, 6.12, 21.5], [5.66, 3.35, 21.5], [3.67, 0.67, 21.5], [2.87, 5.33, 23.14], [0.95, 2.71, 23.14], [2.81, 0.02, 23.14], [0.97, 7.96, 23.14], [2.86, 3.21, 23.14], [1.05, 0.78, 23.14], [2.85, 8.68, 23.14], [0.86, 6.0, 23.14], [5.66, 0.02, 24.78], [3.84, 8.02, 24.7], [0.04, 5.33, 24.73], [3.78, 2.63, 24.74], [0.04, 8.56, 24.78], [3.95, 6.09, 24.82], [5.65, 3.33, 24.8], [3.63, 0.69, 24.75], [3.06, 5.4, 26.58], [0.93, 2.74, 26.42], [2.77, 10.65, 26.34], [0.98, 7.97, 26.39], [2.82, 3.27, 26.31], [0.96, 0.79, 26.55], [2.83, 8.64, 26.26], [1.0, 6.02, 26.27], [4.9, 0.31, 27.87], [3.8, 8.32, 27.93], [0.46, 5.44, 27.96], [3.3, 2.65, 28.02], [0.13, 8.41, 28.11], [4.14, 5.82, 28.47], [0.48, 3.46, 28.31], [1.99, 0.2, 30.16], [0.99, 1.52, 39.43], [5.62, 2.85, 37.17], [1.0, 1.52, 34.78], [5.62, 2.85, 32.34], [0.8, 1.78, 29.78], [1.72, 4.19, 39.43], [0.66, 5.52, 37.17], [1.72, 4.18, 34.78], [0.69, 5.49, 32.38], [1.76, 4.19, 30.01], [2.44, 6.86, 39.43], [1.38, 8.19, 37.17], [2.44, 6.85, 34.78], [1.45, 8.11, 32.41], [2.62, 6.7, 29.92], [3.16, 9.52, 39.43], [2.05, 0.19, 37.17], [3.16, 9.52, 34.78], [2.0, 0.19, 32.37], [3.35, 9.29, 30.34], [3.83, 1.52, 39.43], [2.78, 2.85, 37.17], [3.83, 1.52, 34.78], [2.79, 2.87, 32.42], [3.72, 1.44, 30.24], [4.56, 4.19, 39.43], [3.5, 5.52, 37.17], [4.56, 4.18, 34.78], [3.54, 5.49, 32.37], [4.59, 4.2, 29.92], [5.28, 6.86, 39.43], [4.22, 8.19, 37.17], [5.28, 6.85, 34.78], [4.31, 8.1, 32.46], [5.41, 6.85, 30.01], [0.32, 9.52, 39.43], [4.89, 0.19, 37.17], [0.33, 9.52, 34.78], [4.89, 0.17, 32.47], [0.5, 9.44, 29.91]], "relaxed_positions_A": [[2.76, 5.26, 6.8], [1.18, 2.55, 7.1], [2.64, 10.59, 7.07], [1.16, 7.87, 7.16], [2.9, 3.23, 6.86], [0.99, 0.77, 6.65], [2.8, 8.75, 6.99], [0.87, 6.09, 6.81], [5.63, 0.02, 8.32], [3.83, 8.04, 8.46], [5.7, 5.36, 8.39], [3.82, 2.66, 8.44], [5.69, 8.57, 8.52], [3.92, 6.1, 8.35], [0.02, 3.35, 8.45], [3.65, 0.7, 8.47], [2.88, 5.35, 10.05], [0.97, 2.7, 10.12], [2.79, 0.01, 10.11], [0.98, 7.96, 10.13], [2.87, 3.22, 10.1], [1.02, 0.77, 10.03], [2.85, 8.67, 10.11], [0.86, 6.0, 10.07], [0.0, 0.0, 11.71], [3.82, 8.04, 11.71], [5.67, 5.35, 11.71], [3.78, 2.62, 11.71], [0.04, 8.54, 11.71], [3.91, 6.12, 11.71], [5.66, 3.35, 11.71], [3.67, 0.67, 11.71], [2.87, 5.33, 13.35], [0.95, 2.71, 13.35], [2.81, 0.02, 13.35], [0.97, 7.96, 13.35], [2.86, 3.21, 13.35], [1.05, 0.78, 13.35], [2.85, 8.68, 13.35], [0.86, 6.0, 13.35], [0.0, 0.0, 14.98], [3.82, 8.04, 14.98], [5.67, 5.35, 14.98], [3.78, 2.62, 14.98], [0.04, 8.54, 14.98], [3.91, 6.12, 14.98], [5.66, 3.35, 14.98], [3.67, 0.67, 14.98], [2.87, 5.33, 16.61], [0.95, 2.71, 16.61], [2.81, 0.02, 16.61], [0.97, 7.96, 16.61], [2.86, 3.21, 16.61], [1.05, 0.78, 16.61], [2.85, 8.68, 16.61], [0.86, 6.0, 16.61], [0.0, 0.0, 18.24], [3.82, 8.04, 18.24], [5.67, 5.35, 18.24], [3.78, 2.62, 18.24], [0.04, 8.54, 18.24], [3.91, 6.12, 18.24], [5.66, 3.35, 18.24], [3.67, 0.67, 18.24], [2.87, 5.33, 19.87], [0.95, 2.71, 19.87], [2.81, 0.02, 19.87], [0.97, 7.96, 19.87], [2.86, 3.21, 19.87], [1.05, 0.78, 19.87], [2.85, 8.68, 19.87], [0.86, 6.0, 19.87], [0.0, 0.0, 21.5], [3.82, 8.04, 21.5], [5.67, 5.35, 21.5], [3.78, 2.62, 21.5], [0.04, 8.54, 21.5], [3.91, 6.12, 21.5], [5.66, 3.35, 21.5], [3.67, 0.67, 21.5], [2.87, 5.33, 23.14], [0.95, 2.71, 23.14], [2.81, 0.02, 23.14], [0.97, 7.96, 23.14], [2.86, 3.21, 23.14], [1.05, 0.78, 23.14], [2.85, 8.68, 23.14], [0.86, 6.0, 23.14], [5.68, 0.03, 24.82], [3.84, 8.03, 24.71], [0.04, 5.32, 24.75], [3.78, 2.63, 24.75], [0.04, 8.57, 24.75], [3.95, 6.09, 24.81], [5.66, 3.33, 24.79], [3.65, 0.68, 24.74], [3.04, 5.43, 26.57], [0.96, 2.75, 26.43], [2.81, 10.65, 26.36], [0.97, 7.97, 26.38], [2.85, 3.3, 26.3], [0.99, 0.79, 26.56], [2.81, 8.63, 26.24], [0.97, 6.02, 26.28], [4.89, 0.35, 27.9], [3.79, 8.46, 27.95], [0.5, 5.47, 28.01], [3.4, 2.69, 28.0], [0.11, 8.4, 28.08], [3.59, 5.64, 28.66], [0.52, 3.5, 28.28], [2.0, 0.3, 30.18], [1.01, 1.64, 39.46], [5.63, 2.98, 37.19], [1.01, 1.64, 34.81], [5.63, 2.97, 32.37], [0.83, 1.89, 29.79], [1.73, 4.31, 39.46], [0.67, 5.64, 37.19], [1.73, 4.31, 34.81], [0.7, 5.6, 32.41], [1.87, 4.3, 30.03], [2.45, 6.98, 39.46], [1.4, 8.31, 37.19], [2.45, 6.97, 34.81], [1.45, 8.21, 32.43], [2.55, 6.86, 30.02], [3.17, 9.64, 39.46], [2.07, 0.31, 37.19], [3.18, 9.64, 34.81], [2.03, 0.28, 32.4], [3.42, 9.44, 30.33], [3.85, 1.64, 39.46], [2.79, 2.98, 37.19], [3.85, 1.64, 34.81], [2.8, 2.99, 32.44], [3.72, 1.57, 30.25], [4.57, 4.31, 39.46], [3.51, 5.64, 37.19], [4.57, 4.31, 34.81], [3.55, 5.61, 32.44], [4.64, 4.28, 29.97], [5.29, 6.98, 39.46], [4.23, 8.31, 37.19], [5.29, 6.97, 34.81], [4.32, 8.22, 32.51], [5.35, 6.92, 29.99], [0.34, 9.64, 39.46], [4.91, 0.31, 37.19], [0.34, 9.64, 34.81], [4.93, 0.28, 32.48], [0.59, 9.46, 29.89]], "largest_force_eV_per_A": 0.058}, "notes_on_the_results": {"known_limit": "The crystals have begun to react or mix, which the values include, where atoms have lost at least half of their shortest bonds to their own crystal and are bonded to the other: 1 In of InGa₃N₄ (from N to Nb), 1 Ga of InGa₃N₄ (from N to Nb) and 2 N of InGa₃N₄ (from Ga to Nb). Against measurements of liquid metals on crystals with a gap, this method's works of separation did worse than predicting no change. They are those of ideal, clean faces, and can be many times the measured ones, above all on diamond, SiC and nitrides. Our DFT code often warns that a k-mesh, which is shifted off Γ, lacks the crystal's symmetry. For 107 bulk crystals with that warning, the HSE06 gaps were within 0.1 eV of VASP's. Its effect on the slabs is untested.", "warnings": ["The Fermi level has reached r²SCAN's own conduction band, whose carriers hold it back, so the barriers are less sure. The edges are read just behind the relaxed atoms.", "The joined cell has rearranged, moving an atom of N in InGa₃N₄ by 2.7 Å, and another search could end elsewhere."]}, "run_times": ["structure search with the learned potential PET-MAD and D3 (152 atoms): 454 s on 16 vCPUs (AMD EPYC).", "r²SCAN+rVV10 potentials and edges of a bulk crystal in our DFT code (8 atoms): 13 s on 16 vCPUs (AMD EPYC).", "HSE06 band edges of a bulk crystal in our DFT code (8 atoms): 9 s on 16 vCPUs (Intel Xeon).", "r²SCAN+rVV10 relaxation of a slab in our DFT code, 3 runs (40 to 152 atoms): 30 to 598 s each on 16 vCPUs (AMD EPYC, Intel Xeon).", "r²SCAN+rVV10 single point of a slab in our DFT code (152 atoms): 212 s on 60 vCPUs (AMD EPYC).", "r²SCAN+rVV10 single point of a slab in our DFT code, 2 runs (40 to 112 atoms): 98 to 170 s each on 16 vCPUs (AMD EPYC, Intel Xeon)."]}